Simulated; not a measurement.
{"series": "Selective deposition: MoCl₅ [molybdenum pentachloride] on a layer of SiMe₂(C₂H₄CF₃)(NMe₂) [(dimethylamino)dimethyl(3,3,3-trifluoropropyl)silane] on each surface", "what_changes": "the surface", "about": "These values are gathered from the members' own records, and the series may have further members that aren't given here. A pair of members is compared in the methods that have both. The methods disagree on it if two put it in opposite orders, each by more than any stated margin, and it's otherwise too close to tell if one is within that margin. Signs are counted likewise. A percentage is null where the mean size is within the margin. Agreement between methods doesn't show that they're right.", "quantities": [{"quantity": "the whole precursor's adsorption energy on the full layer, in eV", "methods_and_checks": ["Plane-wave PAW DFT on slabs in the DFT code. Learned potentials proposed the structures, r²SCAN+rVV10 converged them, and any other method is a single point on those. Energies have no zero-point terms. Each member has the fastest of its searched reactions, by transition-state theory at 250 °C and 10 Pa, so the sort can change along the series. A product can fall back until its by-product leaves, or until a further step uses it up, which is assumed to take a second. An H atom that splits off an arriving molecule on a metal is assumed not to return. The layer is one packing in a small periodic cell, on an ideal slab, and a missing molecule repeats in every cell. A real layer has a range of gaps, and boundaries and dirt, and can spread aside to make room. A co-reactant can also change it, as by hydrolysing a silane's remaining ligands. So these numbers don't say whether a real film grows. No barrier in a layer has been checked against a measurement. Forty cases on layers were searched again, from another seed and with twice the effort. In r²SCAN+rVV10, 76 bound states moved by 0.06 eV on average (5% of the binding), and three were lower by 0.2 to 0.9 eV. 126 reactions' tops moved by 0.15 eV (13% of their mean distance from the gas's level): 12 were lower by 0.2 to 1.3 eV, and 14 higher by 0.2 to 1.0. So the fastest rate at 250 °C moved over a hundredfold on 17 of 75 faces. Both searches share their potentials and their rules for sites, and can miss the same path. These are calculated steps on ideal slabs, and no forecast of whether or where a film grows, even where the methods agree. A rule that we built on such steps called 22 of 50 published cases of selective deposition rightly (44%), where always saying “no selectivity” gets 25."], "members": [{"member": "amorphous Al₂O₃ with 7.2 OH per nm²", "r²SCAN+rVV10": -0.85, "rev-vdW-DF2": -0.54, "optB88-vdW": -0.87, "HSE06-D3(BJ)": -0.89}, {"member": "amorphous SiO₂ with 4.1 OH per nm²", "r²SCAN+rVV10": -0.63, "rev-vdW-DF2": -0.5, "optB88-vdW": -0.81, "HSE06-D3(BJ)": -0.69}, {"member": "bare Mo(110)", "note": "It's held by a transfer of charge, with no bond, and so this depends on its coverage.", "r²SCAN+rVV10": -2.24, "rev-vdW-DF2": -1.67, "optB88-vdW": -2.0}, {"member": "bare W(110)", "r²SCAN+rVV10": -5.93, "rev-vdW-DF2": -5.37, "optB88-vdW": -5.25}], "agreement": {"margin": 0.1, "all methods": {"on_each_member's_sign": {"agree": 4, "disagree": 0}, "on_each_pair's_order": {"agree": 5, "disagree": 0, "too_close_to_tell": 1}}, "rev-vdW-DF2 against r²SCAN+rVV10": {"on_each_member's_sign": {"agree": 4, "disagree": 0}, "on_each_pair's_order": {"agree": 5, "disagree": 0, "too_close_to_tell": 1}, "mean_difference": 0.392, "mean_absolute_difference_as_percent_of_the_mean_size": 16.3, "mean_absolute_difference_in_changes_between_members_as_percent_of_their_mean_size": 9.1}, "optB88-vdW against r²SCAN+rVV10": {"on_each_member's_sign": {"agree": 4, "disagree": 0}, "on_each_pair's_order": {"agree": 5, "disagree": 0, "too_close_to_tell": 1}, "mean_difference": 0.18, "mean_absolute_difference_as_percent_of_the_mean_size": 11.6, "mean_absolute_difference_in_changes_between_members_as_percent_of_their_mean_size": 16.4}, "HSE06-D3(BJ) against r²SCAN+rVV10": {"on_each_member's_sign": {"agree": 2, "disagree": 0}, "on_each_pair's_order": {"agree": 1, "disagree": 0}, "mean_difference": -0.05, "mean_absolute_difference_as_percent_of_the_mean_size": 6.8, "mean_absolute_difference_in_changes_between_members_as_percent_of_their_mean_size": 9.1}}}, {"quantity": "the energy of the fastest reaction's top on the full layer, from the reactants, in eV", "methods_and_checks": ["Plane-wave PAW DFT on slabs in the DFT code. Learned potentials proposed the structures, r²SCAN+rVV10 converged them, and any other method is a single point on those. Energies have no zero-point terms. Each member has the fastest of its searched reactions, by transition-state theory at 250 °C and 10 Pa, so the sort can change along the series. A product can fall back until its by-product leaves, or until a further step uses it up, which is assumed to take a second. An H atom that splits off an arriving molecule on a metal is assumed not to return. The layer is one packing in a small periodic cell, on an ideal slab, and a missing molecule repeats in every cell. A real layer has a range of gaps, and boundaries and dirt, and can spread aside to make room. A co-reactant can also change it, as by hydrolysing a silane's remaining ligands. So these numbers don't say whether a real film grows. No barrier in a layer has been checked against a measurement. Forty cases on layers were searched again, from another seed and with twice the effort. In r²SCAN+rVV10, 76 bound states moved by 0.06 eV on average (5% of the binding), and three were lower by 0.2 to 0.9 eV. 126 reactions' tops moved by 0.15 eV (13% of their mean distance from the gas's level): 12 were lower by 0.2 to 1.3 eV, and 14 higher by 0.2 to 1.0. So the fastest rate at 250 °C moved over a hundredfold on 17 of 75 faces. Both searches share their potentials and their rules for sites, and can miss the same path. These are calculated steps on ideal slabs, and no forecast of whether or where a film grows, even where the methods agree. A rule that we built on such steps called 22 of 50 published cases of selective deposition rightly (44%), where always saying “no selectivity” gets 25."], "members": [{"member": "amorphous Al₂O₃ with 7.2 OH per nm²", "note": "MoCl₅ → MoCl₄* + Cl*. Its product has a MoOCl₄ with no bond to the face or the layer. Whether that would stay wasn't calculated. Somewhere on its path other bonds changed too, or an inhibitor was pushed up.", "r²SCAN+rVV10": -0.02, "rev-vdW-DF2": 0.33, "optB88-vdW": 0.01, "HSE06-D3(BJ)": 0.03}, {"member": "amorphous SiO₂ with 4.1 OH per nm²", "note": "O–H* + MoCl₅ → O–MoCl₄* + HCl.", "r²SCAN+rVV10": 0.48, "rev-vdW-DF2": 0.7, "optB88-vdW": 0.38, "HSE06-D3(BJ)": 0.53}, {"member": "bare Mo(110)", "note": "[C₇H₁₅F₃NSi]* + MoCl₅ → Cl* + [C₇H₁₅F₃NSi]MoCl₄*, where the inhibitor's group is in square brackets. Its top is a constrained structure, and no saddle.", "r²SCAN+rVV10": -1.66, "rev-vdW-DF2": -1.07, "optB88-vdW": -1.4}, {"member": "bare W(110)", "note": "MoCl₅ → its products* (Mo–Cl parted). It's taken to have no barrier, which DFT didn't test."}], "agreement": {"margin": 0.1, "all methods": {"on_each_member's_sign": {"agree": 2, "disagree": 0, "too_close_to_tell": 1}, "on_each_pair's_order": {"agree": 3, "disagree": 0}}, "rev-vdW-DF2 against r²SCAN+rVV10": {"on_each_member's_sign": {"agree": 2, "disagree": 0, "too_close_to_tell": 1}, "on_each_pair's_order": {"agree": 3, "disagree": 0}, "mean_difference": 0.387, "mean_absolute_difference_as_percent_of_the_mean_size": 53.7, "mean_absolute_difference_in_changes_between_members_as_percent_of_their_mean_size": 17.3}, "optB88-vdW against r²SCAN+rVV10": {"on_each_member's_sign": {"agree": 2, "disagree": 0, "too_close_to_tell": 1}, "on_each_pair's_order": {"agree": 3, "disagree": 0}, "mean_difference": 0.0633, "mean_absolute_difference_as_percent_of_the_mean_size": 18.1, "mean_absolute_difference_in_changes_between_members_as_percent_of_their_mean_size": 16.8}, "HSE06-D3(BJ) against r²SCAN+rVV10": {"on_each_member's_sign": {"agree": 1, "disagree": 0, "too_close_to_tell": 1}, "on_each_pair's_order": {"agree": 1, "disagree": 0}, "mean_difference": 0.05, "mean_absolute_difference_as_percent_of_the_mean_size": 20.0, "mean_absolute_difference_in_changes_between_members_as_percent_of_their_mean_size": 0.0}}}, {"quantity": "the whole precursor's adsorption energy on the layer with one molecule missing, in eV", "methods_and_checks": ["Plane-wave PAW DFT on slabs in the DFT code. Learned potentials proposed the structures, r²SCAN+rVV10 converged them, and any other method is a single point on those. Energies have no zero-point terms. Each member has the fastest of its searched reactions, by transition-state theory at 250 °C and 10 Pa, so the sort can change along the series. A product can fall back until its by-product leaves, or until a further step uses it up, which is assumed to take a second. An H atom that splits off an arriving molecule on a metal is assumed not to return. The layer is one packing in a small periodic cell, on an ideal slab, and a missing molecule repeats in every cell. A real layer has a range of gaps, and boundaries and dirt, and can spread aside to make room. A co-reactant can also change it, as by hydrolysing a silane's remaining ligands. So these numbers don't say whether a real film grows. No barrier in a layer has been checked against a measurement. Forty cases on layers were searched again, from another seed and with twice the effort. In r²SCAN+rVV10, 76 bound states moved by 0.06 eV on average (5% of the binding), and three were lower by 0.2 to 0.9 eV. 126 reactions' tops moved by 0.15 eV (13% of their mean distance from the gas's level): 12 were lower by 0.2 to 1.3 eV, and 14 higher by 0.2 to 1.0. So the fastest rate at 250 °C moved over a hundredfold on 17 of 75 faces. Both searches share their potentials and their rules for sites, and can miss the same path. These are calculated steps on ideal slabs, and no forecast of whether or where a film grows, even where the methods agree. A rule that we built on such steps called 22 of 50 published cases of selective deposition rightly (44%), where always saying “no selectivity” gets 25."], "members": [{"member": "amorphous Al₂O₃ with 7.2 OH per nm²", "r²SCAN+rVV10": -2.17, "rev-vdW-DF2": -1.9, "optB88-vdW": -2.22, "HSE06-D3(BJ)": -2.26}, {"member": "amorphous SiO₂ with 4.1 OH per nm²", "r²SCAN+rVV10": -0.89, "rev-vdW-DF2": -0.71, "optB88-vdW": -1.04, "HSE06-D3(BJ)": -0.96}, {"member": "bare Mo(110)", "r²SCAN+rVV10": -6.88, "rev-vdW-DF2": -6.33, "optB88-vdW": -6.33}, {"member": "bare W(110)", "r²SCAN+rVV10": -6.41, "rev-vdW-DF2": -5.88, "optB88-vdW": -5.77}], "agreement": {"margin": 0.1, "all methods": {"on_each_member's_sign": {"agree": 4, "disagree": 0}, "on_each_pair's_order": {"agree": 6, "disagree": 0}}, "rev-vdW-DF2 against r²SCAN+rVV10": {"on_each_member's_sign": {"agree": 4, "disagree": 0}, "on_each_pair's_order": {"agree": 6, "disagree": 0}, "mean_difference": 0.383, "mean_absolute_difference_as_percent_of_the_mean_size": 9.4, "mean_absolute_difference_in_changes_between_members_as_percent_of_their_mean_size": 6.2}, "optB88-vdW against r²SCAN+rVV10": {"on_each_member's_sign": {"agree": 4, "disagree": 0}, "on_each_pair's_order": {"agree": 6, "disagree": 0}, "mean_difference": 0.248, "mean_absolute_difference_as_percent_of_the_mean_size": 8.5, "mean_absolute_difference_in_changes_between_members_as_percent_of_their_mean_size": 13.4}, "HSE06-D3(BJ) against r²SCAN+rVV10": {"on_each_member's_sign": {"agree": 2, "disagree": 0}, "on_each_pair's_order": {"agree": 1, "disagree": 0}, "mean_difference": -0.08, "mean_absolute_difference_as_percent_of_the_mean_size": 5.2, "mean_absolute_difference_in_changes_between_members_as_percent_of_their_mean_size": 1.6}}}, {"quantity": "the energy of the fastest reaction's top on the layer with one molecule missing, from the reactants, in eV", "methods_and_checks": ["Plane-wave PAW DFT on slabs in the DFT code. Learned potentials proposed the structures, r²SCAN+rVV10 converged them, and any other method is a single point on those. Energies have no zero-point terms. Each member has the fastest of its searched reactions, by transition-state theory at 250 °C and 10 Pa, so the sort can change along the series. A product can fall back until its by-product leaves, or until a further step uses it up, which is assumed to take a second. An H atom that splits off an arriving molecule on a metal is assumed not to return. The layer is one packing in a small periodic cell, on an ideal slab, and a missing molecule repeats in every cell. A real layer has a range of gaps, and boundaries and dirt, and can spread aside to make room. A co-reactant can also change it, as by hydrolysing a silane's remaining ligands. So these numbers don't say whether a real film grows. No barrier in a layer has been checked against a measurement. Forty cases on layers were searched again, from another seed and with twice the effort. In r²SCAN+rVV10, 76 bound states moved by 0.06 eV on average (5% of the binding), and three were lower by 0.2 to 0.9 eV. 126 reactions' tops moved by 0.15 eV (13% of their mean distance from the gas's level): 12 were lower by 0.2 to 1.3 eV, and 14 higher by 0.2 to 1.0. So the fastest rate at 250 °C moved over a hundredfold on 17 of 75 faces. Both searches share their potentials and their rules for sites, and can miss the same path. These are calculated steps on ideal slabs, and no forecast of whether or where a film grows, even where the methods agree. A rule that we built on such steps called 22 of 50 published cases of selective deposition rightly (44%), where always saying “no selectivity” gets 25."], "members": [{"member": "amorphous Al₂O₃ with 7.2 OH per nm²", "note": "O–H* + MoCl₅ → O–MoCl₄* + HCl. Somewhere on its path other bonds changed too, or an inhibitor was pushed up.", "r²SCAN+rVV10": -1.32, "rev-vdW-DF2": -1.08, "optB88-vdW": -1.36, "HSE06-D3(BJ)": -1.36}, {"member": "amorphous SiO₂ with 4.1 OH per nm²", "note": "O–H* + MoCl₅ → O–MoCl₄* + HCl.", "r²SCAN+rVV10": -0.05, "rev-vdW-DF2": 0.09, "optB88-vdW": -0.21, "HSE06-D3(BJ)": -0.09}, {"member": "bare Mo(110)", "note": "MoCl₅ → MoCl₄* + Cl*, where the product has changes beyond this equation (1 more Cl parted from the Mo). It's taken to have no barrier, which DFT didn't test. Somewhere on its path other bonds changed too, or an inhibitor was pushed up."}, {"member": "bare W(110)", "note": "MoCl₅ → its products* (Mo–Cl parted). It's taken to have no barrier, which DFT didn't test."}], "agreement": {"margin": 0.1, "all methods": {"on_each_member's_sign": {"agree": 1, "disagree": 0, "too_close_to_tell": 1}, "on_each_pair's_order": {"agree": 1, "disagree": 0}}, "rev-vdW-DF2 against r²SCAN+rVV10": {"on_each_member's_sign": {"agree": 1, "disagree": 0, "too_close_to_tell": 1}, "on_each_pair's_order": {"agree": 1, "disagree": 0}, "mean_difference": 0.19, "mean_absolute_difference_as_percent_of_the_mean_size": 27.7, "mean_absolute_difference_in_changes_between_members_as_percent_of_their_mean_size": 7.9}, "optB88-vdW against r²SCAN+rVV10": {"on_each_member's_sign": {"agree": 1, "disagree": 0, "too_close_to_tell": 1}, "on_each_pair's_order": {"agree": 1, "disagree": 0}, "mean_difference": -0.1, "mean_absolute_difference_as_percent_of_the_mean_size": 14.6, "mean_absolute_difference_in_changes_between_members_as_percent_of_their_mean_size": 9.4}, "HSE06-D3(BJ) against r²SCAN+rVV10": {"on_each_member's_sign": {"agree": 1, "disagree": 0, "too_close_to_tell": 1}, "on_each_pair's_order": {"agree": 1, "disagree": 0}, "mean_difference": -0.04, "mean_absolute_difference_as_percent_of_the_mean_size": 5.8, "mean_absolute_difference_in_changes_between_members_as_percent_of_their_mean_size": 0.0}}}]}